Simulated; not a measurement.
{"series": "Adsorption of InMe3 on Ge(100)", "what_changes": "how the surface is ended", "about": "These values are gathered from the members' own records, and the series may have further members that aren't given here. A pair of members is compared in the methods that have both. The methods disagree on it if two put it in opposite orders, each by more than any stated margin, and it's otherwise too close to tell if one is within that margin. Signs are counted likewise. A percentage is null where the mean size is within the margin. Agreement between methods doesn't show that they're right.", "quantities": [{"quantity": "adsorption energy, in eV", "methods_and_checks": ["Plane-wave PAW DFT, with one adsorbate in a periodic slab's cell. A learned potential proposed the poses, r²SCAN+rVV10 relaxed the best, and the other functionals took its lowest structure, which they relaxed again on metals and left as it was elsewhere, so another form may be lower in them. Each value is for the lowest structure found in which the adsorbate stays whole, counted from the clean slab and the free adsorbate, and is negative for binding. A member that reacted in every start, or in effect in its lowest structure, is missing. Reactions weren't searched for and no barrier was calculated, so a member with no remark on a lower product may be only metastable too. Members can also differ in their cell, as each one's coverage shows, and unlike surfaces in their slab's thickness and in how fully they're ended."], "members": [{"member": "Ge(100)-(2×1), with one Cl on each dimer atom", "note": "0.8 per nm²; In partly bonded to the surface's Cl at 3.06 Å; the search also met a lower product of a reaction, at -1.91 eV in r²SCAN+rVV10; its class is unchecked against measurements", "r²SCAN+rVV10": -0.43, "rev-vdW-DF2": -0.35, "RPBE-D3": -0.33, "HSE06-D3": -0.47, "ωB97M-V": -0.43}, {"member": "Ge(100)-(2×1), with one H on each dimer atom", "note": "0.8 per nm²; In partly bonded to the surface's H at 2.21 Å; the search also met a lower product of a reaction, at -0.91 eV in r²SCAN+rVV10; its class is unchecked against measurements", "r²SCAN+rVV10": -0.56, "rev-vdW-DF2": -0.47, "RPBE-D3": -0.45, "HSE06-D3": -0.69, "ωB97M-V": -0.6}, {"member": "Ge(100)-(2×1), with one OH and one H on each dimer, and every OH on the same side of the row", "note": "0.8 per nm²; In bonded to the surface's O at 2.31 Å; the search also met a lower product of a reaction, at -1.62 eV in r²SCAN+rVV10; its class is unchecked against measurements", "r²SCAN+rVV10": -1.08, "rev-vdW-DF2": -0.88, "RPBE-D3": -0.78, "HSE06-D3": -1.07, "ωB97M-V": -1.11}, {"member": "Ge(100)-(2×1), with one SH and one H on each dimer, and every SH on the same side of the row", "note": "0.8 per nm²; In bonded to the surface's S at 2.86 Å; the search also met a lower product of a reaction, at -1.31 eV in r²SCAN+rVV10; its class is unchecked against measurements", "r²SCAN+rVV10": -0.75, "rev-vdW-DF2": -0.62, "RPBE-D3": -0.6, "HSE06-D3": -0.8, "ωB97M-V": -0.78}], "agreement": {"margin": 0.05, "all methods": {"on_each_member's_sign": {"agree": 4, "disagree": 0}, "on_each_pair's_order": {"agree": 6, "disagree": 0}}, "rev-vdW-DF2 against r²SCAN+rVV10": {"on_each_member's_sign": {"agree": 4, "disagree": 0}, "on_each_pair's_order": {"agree": 6, "disagree": 0}, "mean_difference": 0.125, "mean_absolute_difference_as_percent_of_the_mean_size": 17.7, "mean_absolute_difference_in_changes_between_members_as_percent_of_their_mean_size": 18.7}, "RPBE-D3 against r²SCAN+rVV10": {"on_each_member's_sign": {"agree": 4, "disagree": 0}, "on_each_pair's_order": {"agree": 6, "disagree": 0}, "mean_difference": 0.165, "mean_absolute_difference_as_percent_of_the_mean_size": 23.4, "mean_absolute_difference_in_changes_between_members_as_percent_of_their_mean_size": 29.9}, "HSE06-D3 against r²SCAN+rVV10": {"on_each_member's_sign": {"agree": 4, "disagree": 0}, "on_each_pair's_order": {"agree": 6, "disagree": 0}, "mean_difference": -0.0525, "mean_absolute_difference_as_percent_of_the_mean_size": 8.2, "mean_absolute_difference_in_changes_between_members_as_percent_of_their_mean_size": 20.1}, "ωB97M-V against r²SCAN+rVV10": {"on_each_member's_sign": {"agree": 4, "disagree": 0}, "on_each_pair's_order": {"agree": 6, "disagree": 0}, "mean_difference": -0.025, "mean_absolute_difference_as_percent_of_the_mean_size": 3.5, "mean_absolute_difference_in_changes_between_members_as_percent_of_their_mean_size": 5.6}}}]}